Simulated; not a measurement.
{"material": "amorphous Ge₃₁Te₄₁.₄Se₂₇.₆", "family": "chalcogenide glasses", "design": {"Ge": 31, "As": 0, "Sb": 0, "Si": 0, "Ga": 0, "chalcogens": {"Te": 60, "Se": 40}}, "nominal_atomic_percent": {"Ge": 31, "Te": 41.4, "Se": 27.6}, "method": "One small cell of this glass, which a learned potential quenched from the melt. r²SCAN-D3 in the DFT code relaxed the atoms without spin, in a cell whose volume the potential had set, and HSE06 was run on the result. A gap lies between a cell's highest filled and lowest empty levels at Γ. The gap without tail states leaves about four orbitals per hundred atoms out of each band. The formation energy is from the elements' crystals, with no correction. The quench is many orders of magnitude faster than any real melt's, and the glass has no hydrogen or pores, so a deposited film may be denser or lighter. This composition may crystallise or unmix when it is really melted. In tests r²SCAN-D3 lowered the potential's resting cells by 20 to 75 meV/atom, so the potential's structures are approximate.", "check_against_measurements": "None of these values has been checked against measurements.", "atoms_in_the_cell": {"Ge": 24, "Se": 22, "Te": 33}, "shows_crystalline_order": false, "formation_energy_ev_per_atom": -0.049, "r2scan_gap_ev": 0.906, "r2scan_gap_without_tail_states_ev": 1.285, "hse06_gap_ev": 1.286, "hse06_gap_without_tail_states_ev": 1.716, "relaxation": {"converged": true, "steps": 24, "energy_change_ev": -2.802, "largest_force_left_ev_per_angstrom": 0.061}, "structure_from_the_learned_potential": {"cubic_cell_side_angstrom": 13.84, "positions_angstrom": {"Ge": [[3.375, 4.548, 0.211], [6.16, 3.425, 2.493], [11.169, 8.671, 0.824], [13.816, 0.447, 1.57], [1.512, 6.762, 10.34], [6.362, 6.073, 0.333], [7.882, 9.591, 13.584], [6.158, 1.477, 9.156], [8.409, 13.198, 12.569], [10.731, 13.734, 8.294], [9.934, 2.225, 10.127], [3.742, 8.845, 8.513], [13.376, 13.822, 11.757], [12.944, 10.968, 3.063], [1.745, 10.634, 11.582], [12.482, 9.421, 12.173], [2.809, 2.232, 10.415], [1.164, 6.727, 6.889], [2.468, 3.219, 2.1], [7.689, 13.679, 1.992], [11.476, 7.249, 8.323], [5.087, 6.47, 6.403], [0.567, 0.364, 7.594], [3.284, 13.642, 10.386]], "Se": [[9.704, 13.369, 0.827], [13.454, 11.991, 0.974], [10.695, 13.828, 10.78], [7.647, 2.744, 10.561], [10.605, 2.22, 7.847], [4.227, 2.814, 8.582], [13.558, 10.905, 10.374], [9.057, 9.402, 1.803], [2.32, 12.799, 12.464], [4.739, 6.706, 8.743], [7.834, 1.887, 3.216], [9.01, 10.851, 11.952], [12.965, 1.668, 13.588], [5.651, 13.303, 10.324], [12.611, 12.67, 7.303], [11.187, 3.818, 11.36], [2.321, 0.88, 1.625], [1.385, 8.855, 8.005], [12.758, 8.641, 2.675], [1.334, 5.08, 8.544], [4.173, 3.24, 3.807], [10.92, 11.776, 4.06]], "Te": [[3.959, 7.073, 0.572], [5.783, 13.322, 0.184], [12.565, 6.352, 6.099], [9.551, 3.842, 13.299], [5.476, 10.521, 0.388], [4.118, 9.801, 10.858], [7.75, 7.288, 12.332], [6.462, 4.228, 6.268], [0.174, 1.879, 9.718], [1.902, 4.285, 11.939], [13.493, 5.502, 0.471], [5.017, 10.348, 6.826], [2.911, 6.638, 4.964], [7.128, 0.838, 6.83], [6.648, 8.454, 5.68], [7.32, 5.79, 2.741], [3.07, 10.993, 3.064], [10.808, 5.882, 1.102], [8.923, 5.47, 6.054], [9.205, 6.019, 8.73], [12.671, 0.94, 3.892], [1.025, 8.927, 13.363], [0.994, 11.346, 4.843], [8.569, 12.454, 7.6], [7.207, 11.819, 3.766], [10.154, 9.552, 5.127], [0.914, 1.849, 5.456], [4.726, 12.921, 4.146], [12.597, 7.02, 10.775], [0.291, 4.405, 2.917], [2.559, 12.595, 8.086], [5.749, 3.399, 13.662], [10.802, 9.742, 7.813]]}}, "structure_relaxed_by_dft": {"cubic_cell_side_angstrom": 13.84, "positions_angstrom": {"Ge": [[3.417, 3.828, 0.176], [6.257, 3.352, 2.104], [11.175, 8.514, 0.489], [13.479, 0.477, 1.73], [1.57, 6.836, 10.268], [6.346, 5.761, 13.11], [7.765, 9.683, 13.525], [6.189, 1.618, 9.189], [8.343, 13.492, 12.907], [10.607, 13.66, 8.375], [9.96, 2.335, 10.149], [4.084, 8.835, 8.787], [13.362, 13.759, 11.939], [12.803, 10.903, 3.191], [1.941, 10.692, 11.553], [12.499, 9.94, 11.626], [2.728, 2.307, 10.368], [1.385, 6.647, 6.946], [2.512, 2.822, 2.21], [7.622, 13.586, 2.219], [11.677, 7.403, 8.192], [5.233, 6.466, 6.482], [0.404, 0.271, 7.644], [3.344, 13.791, 10.424]], "Se": [[9.613, 13.015, 1.172], [13.16, 12.039, 1.127], [10.661, 0.107, 10.839], [7.715, 3.022, 10.453], [10.607, 2.172, 7.871], [4.355, 3.119, 8.791], [0.251, 11.084, 9.991], [8.99, 8.953, 1.572], [2.351, 12.965, 12.426], [4.965, 6.65, 8.855], [8.037, 2.029, 2.904], [8.535, 11.244, 11.949], [12.861, 1.698, 13.653], [5.689, 13.531, 10.524], [12.484, 12.508, 7.467], [11.149, 4.108, 11.184], [2.002, 0.51, 2.083], [1.7, 8.634, 8.291], [12.548, 8.625, 2.611], [1.222, 5.004, 8.596], [4.424, 2.954, 3.629], [10.809, 11.674, 4.346]], "Te": [[3.881, 6.327, 0.904], [5.67, 13.176, 0.426], [12.951, 7.294, 5.885], [9.543, 4.534, 13.247], [5.459, 10.385, 0.719], [4.342, 9.704, 11.216], [7.359, 7.813, 11.8], [6.763, 4.405, 5.929], [0.127, 1.791, 9.81], [1.695, 3.99, 12.117], [0.836, 6.114, 0.695], [4.871, 10.295, 6.792], [3.062, 6.163, 5.066], [7.016, 0.742, 6.889], [6.686, 8.465, 5.798], [7.275, 5.826, 1.808], [3.036, 10.662, 3.189], [11.29, 5.803, 1.097], [9.149, 5.687, 5.584], [9.918, 5.486, 8.275], [12.172, 1.201, 3.931], [0.732, 9.281, 13.323], [0.923, 11.015, 4.922], [8.302, 12.444, 7.962], [6.972, 12.056, 4.233], [9.995, 9.461, 5.256], [0.271, 2.051, 5.639], [4.384, 12.946, 4.039], [12.661, 7.325, 10.635], [0.553, 4.362, 2.894], [2.764, 12.978, 7.983], [5.594, 2.506, 13.522], [10.253, 9.614, 7.997]]}}, "run_times": ["a learned potential's quench at 0.5 K/ps in LAMMPS, 4 melts to a run, 4 runs (399 to 401 atoms): 5,145 to 5,201 s each on 4 vCPUs (AMD EPYC).", "a learned potential's quench of 6 small cells in LAMMPS (80 atoms): 275 s on 4 vCPUs (AMD EPYC).", "r²SCAN-D3 relaxation, 6 runs (79 to 80 atoms): 273 to 1,057 s each on 16 vCPUs (AMD EPYC, Intel Xeon).", "r²SCAN-D3 single point, 6 runs (79 to 80 atoms): 9 to 28 s each on 16 vCPUs (AMD EPYC, Intel Xeon).", "HSE06 single point, 6 runs (79 to 80 atoms): 30 to 86 s each on 16 vCPUs (AMD EPYC, Intel Xeon)."]}